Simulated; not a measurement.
{"material": "Pbca ZnAs(100) on Aea2 Si₂CN₄(100)", "family": "junctions of semiconductors and insulators", "design": {"substrate": "Si2CN4", "film": "ZnAs", "fit": 1}, "method": "One abrupt interface between two stoichiometric slabs in vacuum, at 0 K, with the film strained to the substrate. Indices are on the axes of each space group's standard setting. Each crystal was relaxed beforehand in r²SCAN+rVV10 in VASP. The learned potential PET-MAD ranked its faces and endings, and with D3 chose the arrangement, and but for magnetic metals and some other magnets set the film's thinning and inner displacements and each slab's far face, which DFT holds as they are. r²SCAN+rVV10 in our DFT code (PAW, 480 eV, dipole correction) relaxed up to 6 Å on each side of the interface, and the same atoms of each slab alone, for up to three pairs of endings. The values are those of the pair with the highest work of separation less the cost of its two cuts, which is the potential's less what the bare slabs gain in DFT. Band edges are those of the unstrained bulk crystals in HSE06, plus any spin–orbit shift, lined up by the atoms' potentials in each slab's middle, and followed to the interface along any field there. The spin–orbit shifts of ZnAs are from r²SCAN in VASP.", "check_against_measurements": {"summary": "The valence offsets were compared with published measurements on 103 pairs, whatever face was measured, and the conduction offsets on 40, many of them derived from measured gaps. They were 0.91 and 0.93 eV off (root mean square). Half of the valence offsets were within 0.38 eV, but 19 missed by over 1 eV, and the worst by 3.9 eV. Sorted afterwards, those with a face that is said to be made neutral by a partly filled plane, or with a warning of a field, did no better than predicting no change, and those with a gap of over 6 eV were about 1.2 eV off. The work and the dipole are unchecked. About a fifth of the library was added after this comparison: most of its magnets, ordered alloys and semimetals, every crystal of over 24 atoms, and those with Pr, Nd or a noble gas.", "properties": {"valence offset": {"bar": "missed, with a mean error in a change of 0.92 eV, against a bar of 0.35 and 1.76 for predicting no change", "least_change_taken_as_resolved": "0.95 eV"}, "conduction offset": {"bar": "missed, with a mean error in a change of 0.70 eV, against a bar of 0.35 and 1.42 for predicting no change", "least_change_taken_as_resolved": "0.95 eV"}}}, "known_limit": "Our DFT code often warns that a k-mesh, which is shifted off Γ, lacks the crystal's symmetry. For 107 bulk crystals with that warning, the HSE06 gaps were within 0.1 eV of VASP's. Its effect on the slabs is untested.", "warnings": ["Nothing tests how far the two crystals would react in time, or whether this interface could be grown. Other faces, endings or oxygen contents can give very different values."], "caution": "Some of these results are doubtful; see the notes after them.", "substrate": {"formula": "Si2CN4", "space_group": "Aea2", "lattice_lengths_A": [5.447, 13.937, 4.835], "face": "(100)", "cells_in_the_ending": 1, "outer_planes_before_relaxing": "SiN, CN₂ at 0.7 Å, SiN at 1.3 Å, SiN at 2.8 Å", "on_the_relaxed_bare_face": "each element's outermost atom lies at a depth of 0.0 Å for N, 0.4 Å for C and 0.5 Å for Si", "hse06_gap_eV": 5.76, "r2scan_rvv10_gap_without_spin_orbit_coupling_eV": 4.9, "spin_orbit_coupling_included": false, "bare_ionisation_energy_eV": 7.68, "bare_electron_affinity_eV": 1.92}, "film": {"formula": "ZnAs", "space_group": "Pbca", "lattice_lengths_A": [5.661, 7.215, 7.531], "face": "(100)", "cells_in_the_ending": 1, "outer_planes_before_relaxing": "As₂, Zn₂ at 0.6 Å, Zn₂ at 1.0 Å, As₂ at 1.6 Å", "on_the_relaxed_bare_face": "each element's outermost atom lies at a depth of 0.0 Å for As and 1.1 Å for Zn", "note": "The lattice lengths are the unstrained crystal's, and the bare levels the strained film's.", "hse06_gap_eV": 0.91, "r2scan_rvv10_gap_without_spin_orbit_coupling_eV": 0.78, "spin_orbit_coupling_included": true, "bare_ionisation_energy_eV": 5.2, "bare_electron_affinity_eV": 4.29}, "fit": "2 cells of ZnAs(100) on 3 of Si₂CN₄(100), with [011] along [01-3], in 101.1 Å² and 275 atoms; the film is strained by −3.4% and −3.7% in the plane and +3.3% along its normal", "values": {"valence_offset_eV": 2.43, "conduction_offset_eV": -2.43, "work_of_separation_J_per_m2": 0.53, "shortest_distance_across_A": 1.92, "interface_dipole_eV": -0.05, "alignment": "straddling (type I), with the lower conduction edge in ZnAs and the higher valence edge in ZnAs"}, "standard_errors": {}, "definitions": {"valence_offset_eV": "The film's valence edge less the substrate's.", "conduction_offset_eV": "The film's conduction edge less the substrate's.", "work_of_separation_J_per_m2": "The energy to part the interface into two relaxed slabs, with the film still strained.", "shortest_distance_across_A": "The shortest distance between an atom of the substrate and one of the film.", "interface_dipole_eV": "How far joining raises the film's levels against the substrate's, from where a common vacuum level puts them."}, "search": ["the learned potential PET-MAD, with D3's dispersion, relaxed 32 placings, and has a work of separation of 0.71 J/m² for this one", "Si₂CN₄ ends, before relaxing and in one cell of its face, in SiN, CN₂ at 0.7 Å, SiN at 1.3 Å, SiN at 2.8 Å", "ZnAs ends, before relaxing and in one cell of its face, in As₂, Zn₂ at 0.6 Å, Zn₂ at 1.0 Å, As₂ at 1.6 Å"], "other_endings": [], "bonding": "shortest distance across 1.92 Å (As–N, the film's atom first); contacts within 1.17 times their covalent radii and 0.7 Å of both atoms' shortest: As–N 1.0 per nm² at 1.92 Å, Zn–N 3.0 per nm² at 1.97–2.19 Å, As–Si 3.0 per nm² at 2.37–2.44 Å", "structure": {"cell_A": [[7.253, 6.968, 0.0], [-7.253, 6.968, 0.0], [0.0, 0.0, 56.0]], "symbols": "N Si N C N Si N N Si N C N Si N N Si N C N Si N N Si N C N Si N N Si N C N Si N N Si N C N Si N N Si N C N Si N N Si N C N Si N N Si N C N Si N N Si N C N Si N N Si N C N Si N N Si N C N Si N N Si N C N Si N N Si N C N Si N N Si N C N Si N N Si N C N Si N N Si N C N Si N N Si N C N Si N N Si N C N Si N N Si N C N Si N N Si N C N Si N As As Zn Zn Zn Zn As As As As Zn Zn Zn Zn As As As As Zn Zn Zn Zn As As As As Zn Zn Zn Zn As As As As Zn Zn Zn Zn As As As As Zn Zn Zn Zn As As As As Zn Zn Zn Zn As As As As Zn Zn Zn Zn As As As As Zn Zn Zn Zn As As As As Zn Zn Zn Zn As As As As Zn Zn Zn Zn As As As As Zn Zn Zn Zn As As As As Zn Zn Zn Zn As As As As Zn Zn Zn Zn As As As As Zn Zn Zn Zn As As As As Zn Zn Zn Zn As As", "substrate_atoms": 147, "positions_from_the_learned_potential_A": [[1.68, 9.65, 7.16], [0.19, 9.3, 7.66], [-0.53, 7.8, 7.59], [-0.29, 6.6, 7.62], [-4.99, 5.42, 7.65], [2.4, 10.76, 8.18], [-0.75, 10.46, 8.45], [1.68, 10.71, 9.79], [0.0, 11.07, 9.91], [-0.27, 12.73, 10.1], [2.2, 6.93, 10.4], [2.19, 8.1, 10.68], [2.42, 9.76, 11.02], [-0.75, 10.16, 11.18], [1.68, 10.14, 12.53], [0.01, 9.78, 12.69], [-0.27, 8.16, 13.07], [-0.24, 6.97, 13.21], [-5.11, 5.77, 13.35], [2.42, 11.12, 13.74], [-0.74, 10.77, 13.89], [1.68, 10.77, 15.26], [0.01, 11.12, 15.41], [-0.27, 12.74, 15.79], [2.18, 6.97, 15.94], [2.14, 8.16, 16.08], [2.42, 9.78, 16.46], [-0.74, 10.14, 16.62], [1.68, 10.14, 17.98], [0.01, 9.78, 18.13], [-0.27, 8.16, 18.52], [-0.24, 6.97, 18.66], [-5.11, 5.77, 18.8], [2.42, 11.12, 19.18], [-0.74, 10.77, 19.34], [1.67, 10.75, 20.69], [0.01, 11.15, 20.83], [-0.16, 12.81, 21.14], [2.22, 7.03, 21.41], [2.12, 8.19, 21.74], [2.43, 9.85, 21.93], [-0.75, 10.2, 22.08], [1.65, 10.41, 23.4], [0.03, 9.88, 23.57], [0.06, 8.19, 24.05], [0.25, 7.03, 23.74], [-4.82, 5.9, 24.85], [2.49, 11.08, 24.74], [-0.8, 10.46, 24.9], [-3.15, 9.65, 7.16], [-4.64, 9.3, 7.66], [-5.37, 7.8, 7.59], [-5.12, 6.6, 7.62], [4.68, 5.42, 7.65], [-2.44, 10.76, 8.18], [1.66, 3.5, 8.45], [-3.16, 10.71, 9.79], [2.42, 4.1, 9.91], [2.15, 5.76, 10.1], [-2.63, 6.93, 10.4], [-2.65, 8.1, 10.68], [-2.41, 9.76, 11.02], [1.67, 3.19, 11.18], [-3.15, 10.14, 12.53], [2.42, 2.82, 12.69], [-5.11, 8.16, 13.07], [-5.08, 6.97, 13.21], [4.56, 5.77, 13.35], [-2.41, 11.12, 13.74], [1.68, 3.8, 13.89], [-3.15, 10.77, 15.26], [2.42, 4.15, 15.41], [2.14, 5.77, 15.79], [-2.66, 6.97, 15.94], [-2.69, 8.16, 16.08], [-2.41, 9.78, 16.46], [1.68, 3.17, 16.62], [-3.15, 10.14, 17.98], [2.42, 2.82, 18.13], [-5.11, 8.16, 18.52], [-5.08, 6.97, 18.66], [4.56, 5.77, 18.8], [-2.41, 11.12, 19.18], [1.68, 3.8, 19.34], [-3.16, 10.75, 20.71], [2.44, 4.21, 20.84], [2.27, 5.87, 21.11], [-2.64, 6.99, 21.47], [-2.66, 8.17, 21.74], [-2.44, 9.83, 21.97], [1.67, 3.28, 22.1], [-3.2, 10.27, 23.51], [2.4, 2.88, 23.61], [-5.06, 8.13, 23.9], [-4.96, 7.01, 24.3], [5.28, 5.76, 23.57], [-2.19, 11.32, 24.5], [1.54, 3.72, 24.86], [-0.73, 2.68, 7.16], [-2.22, 2.33, 7.66], [4.3, 7.8, 7.59], [4.55, 6.6, 7.62], [-0.15, 5.42, 7.65], [-0.02, 3.79, 8.18], [-3.17, 3.5, 8.45], [-0.74, 3.74, 9.79], [-2.42, 4.1, 9.91], [-2.69, 5.76, 10.1], [7.04, 6.93, 10.4], [-0.23, 1.13, 10.68], [0.0, 2.79, 11.02], [-3.16, 3.19, 11.18], [-0.74, 3.17, 12.53], [-2.41, 2.82, 12.69], [4.56, 8.16, 13.07], [4.59, 6.97, 13.21], [-0.27, 5.77, 13.35], [0.01, 4.15, 13.74], [-3.15, 3.8, 13.89], [-0.74, 3.8, 15.26], [-2.41, 4.15, 15.41], [-2.69, 5.77, 15.79], [7.01, 6.97, 15.94], [-0.27, 1.2, 16.08], [0.01, 2.82, 16.46], [-3.15, 3.17, 16.62], [-0.74, 3.17, 17.98], [-2.41, 2.82, 18.13], [4.56, 8.16, 18.52], [4.59, 6.97, 18.66], [-0.27, 5.77, 18.8], [0.01, 4.15, 19.18], [-3.15, 3.8, 19.34], [-0.74, 3.82, 20.7], [-2.41, 4.18, 20.84], [-2.68, 5.81, 21.24], [7.09, 7.01, 21.37], [-0.21, 1.22, 21.62], [0.01, 2.86, 21.91], [-3.15, 3.2, 22.05], [-0.77, 3.3, 23.41], [-2.41, 2.82, 23.56], [4.76, 8.1, 23.84], [5.03, 6.94, 23.7], [0.41, 5.87, 23.48], [0.03, 4.46, 24.38], [-3.19, 3.59, 24.82], [-1.93, 1.94, 48.83], [-5.56, 6.58, 48.84], [0.17, 5.16, 47.71], [-3.45, 3.34, 47.7], [4.94, 7.05, 47.37], [1.32, 1.46, 47.37], [-0.57, 2.98, 47.07], [-4.19, 5.52, 47.08], [3.08, 8.96, 45.63], [6.71, 6.51, 45.64], [1.47, 5.19, 45.09], [-2.16, 3.31, 45.08], [3.41, 6.81, 44.63], [-0.23, 1.7, 44.63], [1.67, 3.05, 44.01], [-1.95, 5.45, 44.01], [-1.93, 1.99, 42.75], [-5.56, 6.52, 42.76], [-0.23, 5.16, 42.21], [3.38, 10.3, 42.21], [5.07, 6.81, 41.68], [1.44, 1.68, 41.68], [-0.49, 3.03, 41.13], [-4.12, 5.47, 41.14], [3.13, 8.95, 39.83], [6.77, 6.51, 39.84], [1.45, 5.17, 39.29], [-2.19, 3.34, 39.28], [3.39, 6.81, 38.76], [-0.24, 1.68, 38.76], [1.69, 3.04, 38.21], [-1.93, 5.48, 38.21], [-1.93, 1.99, 36.91], [-5.56, 6.52, 36.91], [-0.23, 5.16, 36.36], [3.38, 10.3, 36.36], [5.07, 6.81, 35.84], [1.44, 1.68, 35.83], [-0.49, 3.03, 35.28], [-4.12, 5.47, 35.29], [3.13, 8.95, 33.99], [6.77, 6.51, 33.99], [1.45, 5.17, 33.44], [-2.19, 3.34, 33.43], [3.39, 6.81, 32.92], [-0.24, 1.68, 32.91], [1.69, 3.04, 32.36], [-1.93, 5.48, 32.36], [-1.89, 1.98, 31.04], [-5.46, 6.54, 30.98], [-0.22, 5.08, 30.69], [3.45, 10.31, 30.47], [5.12, 6.81, 29.92], [1.54, 1.63, 29.78], [-0.39, 3.02, 29.44], [-4.01, 5.47, 29.33], [3.12, 9.11, 28.07], [6.33, 6.47, 27.78], [1.27, 4.97, 28.04], [-2.58, 3.33, 26.69], [2.97, 6.85, 27.44], [-0.59, 1.78, 27.31], [1.35, 3.03, 26.62], [-1.42, 5.34, 26.19], [-1.93, 8.9, 48.83], [1.7, 6.58, 48.84], [0.17, 12.13, 47.71], [-3.45, 10.31, 47.7], [-2.31, 7.05, 47.37], [1.32, 8.43, 47.37], [-0.57, 9.95, 47.07], [3.06, 5.52, 47.08], [-4.17, 8.96, 45.63], [-0.54, 6.51, 45.64], [1.47, 12.16, 45.09], [-2.16, 10.28, 45.08], [-3.84, 6.81, 44.63], [-0.23, 8.66, 44.63], [1.67, 10.02, 44.01], [5.3, 5.45, 44.01], [-1.93, 8.96, 42.75], [1.7, 6.52, 42.76], [-0.23, 12.13, 42.21], [3.38, 3.33, 42.21], [-2.18, 6.81, 41.68], [1.44, 8.65, 41.68], [-0.49, 9.99, 41.13], [3.13, 5.47, 41.14], [-4.12, 8.95, 39.83], [-0.48, 6.51, 39.84], [1.45, 12.14, 39.29], [-2.19, 10.3, 39.28], [-3.86, 6.81, 38.76], [-0.24, 8.65, 38.76], [1.69, 10.0, 38.21], [5.32, 5.48, 38.21], [-1.93, 8.96, 36.91], [1.7, 6.52, 36.91], [-0.23, 12.13, 36.36], [3.38, 3.33, 36.36], [-2.18, 6.81, 35.84], [1.44, 8.65, 35.83], [-0.49, 9.99, 35.28], [3.13, 5.47, 35.29], [-4.12, 8.95, 33.99], [-0.48, 6.51, 33.99], [1.45, 12.14, 33.44], [-2.19, 10.3, 33.43], [-3.86, 6.81, 32.92], [-0.24, 8.65, 32.91], [1.69, 10.0, 32.36], [5.32, 5.48, 32.36], [-1.89, 8.88, 31.03], [1.64, 6.56, 31.15], [-0.16, 12.1, 30.66], [3.48, 3.36, 30.76], [-2.03, 6.91, 29.58], [1.41, 8.7, 30.05], [-0.5, 10.05, 29.43], [3.1, 5.45, 29.62], [-4.2, 8.58, 27.66], [-0.27, 6.87, 27.68], [1.16, 12.26, 27.99], [-2.43, 10.18, 27.98], [-3.57, 6.53, 26.48], [-0.33, 8.84, 26.09], [1.48, 10.28, 26.72], [4.5, 5.19, 26.64]], "relaxed_positions_A": [[1.68, 9.65, 7.16], [0.19, 9.3, 7.66], [-0.53, 7.8, 7.59], [-0.29, 6.6, 7.62], [-4.99, 5.42, 7.65], [2.4, 10.76, 8.18], [-0.75, 10.46, 8.45], [1.68, 10.71, 9.79], [0.0, 11.07, 9.91], [-0.27, 12.73, 10.1], [2.2, 6.93, 10.4], [2.19, 8.1, 10.68], [2.42, 9.76, 11.02], [-0.75, 10.16, 11.18], [1.68, 10.14, 12.53], [0.01, 9.78, 12.69], [-0.27, 8.16, 13.07], [-0.24, 6.97, 13.21], [-5.11, 5.77, 13.35], [2.42, 11.12, 13.74], [-0.74, 10.77, 13.89], [1.68, 10.77, 15.26], [0.01, 11.12, 15.41], [-0.27, 12.74, 15.79], [2.18, 6.97, 15.94], [2.14, 8.16, 16.08], [2.42, 9.78, 16.46], [-0.74, 10.14, 16.62], [1.68, 10.14, 17.98], [0.01, 9.78, 18.13], [-0.27, 8.16, 18.52], [-0.24, 6.97, 18.66], [-5.11, 5.77, 18.8], [2.42, 11.12, 19.18], [-0.74, 10.77, 19.34], [1.66, 10.78, 20.69], [-0.0, 11.16, 20.85], [-0.21, 12.82, 21.12], [2.22, 7.05, 21.37], [2.11, 8.22, 21.67], [2.41, 9.87, 21.93], [-0.77, 10.22, 22.09], [1.64, 10.38, 23.41], [0.02, 9.85, 23.58], [0.04, 8.16, 23.95], [0.25, 6.99, 23.71], [-4.8, 5.89, 24.78], [2.49, 11.06, 24.76], [-0.82, 10.4, 24.93], [-3.15, 9.65, 7.16], [-4.64, 9.3, 7.66], [-5.37, 7.8, 7.59], [-5.12, 6.6, 7.62], [4.68, 5.42, 7.65], [-2.44, 10.76, 8.18], [1.66, 3.5, 8.45], [-3.16, 10.71, 9.79], [2.42, 4.1, 9.91], [2.15, 5.76, 10.1], [-2.63, 6.93, 10.4], [-2.65, 8.1, 10.68], [-2.41, 9.76, 11.02], [1.67, 3.19, 11.18], [-3.15, 10.14, 12.53], [2.42, 2.82, 12.69], [-5.11, 8.16, 13.07], [-5.08, 6.97, 13.21], [4.56, 5.77, 13.35], [-2.41, 11.12, 13.74], [1.68, 3.8, 13.89], [-3.15, 10.77, 15.26], [2.42, 4.15, 15.41], [2.14, 5.77, 15.79], [-2.66, 6.97, 15.94], [-2.69, 8.16, 16.08], [-2.41, 9.78, 16.46], [1.68, 3.17, 16.62], [-3.15, 10.14, 17.98], [2.42, 2.82, 18.13], [-5.11, 8.16, 18.52], [-5.08, 6.97, 18.66], [4.56, 5.77, 18.8], [-2.41, 11.12, 19.18], [1.68, 3.8, 19.34], [-3.16, 10.77, 20.71], [2.43, 4.22, 20.85], [2.26, 5.89, 21.08], [-2.66, 7.03, 21.46], [-2.69, 8.2, 21.76], [-2.45, 9.87, 22.0], [1.67, 3.3, 22.12], [-3.22, 10.3, 23.53], [2.38, 2.9, 23.65], [-5.08, 8.13, 23.87], [-4.99, 7.01, 24.26], [5.34, 5.77, 23.69], [-2.19, 11.3, 24.59], [1.52, 3.68, 24.93], [-0.73, 2.68, 7.16], [-2.22, 2.33, 7.66], [4.3, 7.8, 7.59], [4.55, 6.6, 7.62], [-0.15, 5.42, 7.65], [-0.02, 3.79, 8.18], [-3.17, 3.5, 8.45], [-0.74, 3.74, 9.79], [-2.42, 4.1, 9.91], [-2.69, 5.76, 10.1], [7.04, 6.93, 10.4], [-0.23, 1.13, 10.68], [0.0, 2.79, 11.02], [-3.16, 3.19, 11.18], [-0.74, 3.17, 12.53], [-2.41, 2.82, 12.69], [4.56, 8.16, 13.07], [4.59, 6.97, 13.21], [-0.27, 5.77, 13.35], [0.01, 4.15, 13.74], [-3.15, 3.8, 13.89], [-0.74, 3.8, 15.26], [-2.41, 4.15, 15.41], [-2.69, 5.77, 15.79], [7.01, 6.97, 15.94], [-0.27, 1.2, 16.08], [0.01, 2.82, 16.46], [-3.15, 3.17, 16.62], [-0.74, 3.17, 17.98], [-2.41, 2.82, 18.13], [4.56, 8.16, 18.52], [4.59, 6.97, 18.66], [-0.27, 5.77, 18.8], [0.01, 4.15, 19.18], [-3.15, 3.8, 19.34], [-0.74, 3.84, 20.7], [-2.41, 4.21, 20.84], [-2.68, 5.86, 21.18], [7.08, 7.03, 21.34], [-0.18, 1.25, 21.56], [0.01, 2.89, 21.92], [-3.17, 3.24, 22.03], [-0.78, 3.29, 23.4], [-2.42, 2.82, 23.53], [4.68, 8.09, 23.67], [5.01, 6.94, 23.7], [0.45, 5.81, 23.54], [0.01, 4.42, 24.45], [-3.18, 3.59, 24.79], [-1.91, 1.9, 48.96], [-5.54, 6.54, 48.96], [0.19, 5.13, 47.83], [-3.43, 3.3, 47.82], [4.96, 7.01, 47.49], [1.34, 1.43, 47.49], [-0.55, 2.95, 47.19], [-4.18, 5.49, 47.2], [3.1, 8.93, 45.76], [6.73, 6.47, 45.76], [1.48, 5.16, 45.21], [-2.15, 3.28, 45.2], [3.43, 6.77, 44.75], [-0.21, 1.66, 44.75], [1.69, 3.02, 44.13], [-1.93, 5.42, 44.13], [-1.91, 1.95, 42.88], [-5.54, 6.48, 42.88], [-0.22, 5.13, 42.33], [3.4, 10.26, 42.33], [5.09, 6.78, 41.81], [1.46, 1.65, 41.8], [-0.47, 2.99, 41.25], [-4.1, 5.43, 41.26], [3.15, 8.92, 39.96], [6.79, 6.47, 39.96], [1.47, 5.13, 39.41], [-2.17, 3.3, 39.4], [3.41, 6.78, 38.89], [-0.22, 1.65, 38.88], [1.71, 3.0, 38.33], [-1.91, 5.44, 38.33], [-1.91, 1.95, 37.03], [-5.54, 6.48, 37.03], [-0.22, 5.13, 36.49], [3.4, 10.26, 36.48], [5.09, 6.78, 35.96], [1.46, 1.65, 35.96], [-0.47, 2.99, 35.4], [-4.1, 5.43, 35.41], [3.15, 8.92, 34.11], [6.79, 6.47, 34.11], [1.47, 5.13, 33.56], [-2.17, 3.3, 33.56], [3.41, 6.78, 33.04], [-0.22, 1.65, 33.03], [1.71, 3.0, 32.49], [-1.91, 5.44, 32.48], [-1.81, 1.94, 31.09], [-5.42, 6.57, 31.08], [-0.18, 4.99, 30.82], [3.45, 10.23, 30.61], [5.15, 6.83, 29.88], [1.56, 1.59, 29.71], [-0.39, 3.01, 29.4], [-3.95, 5.42, 29.52], [3.2, 9.08, 28.15], [6.45, 6.36, 27.84], [1.3, 4.81, 28.19], [-2.41, 2.93, 26.48], [2.88, 6.8, 27.53], [-0.64, 1.56, 26.9], [1.38, 2.89, 26.67], [-1.4, 5.21, 26.27], [-1.91, 8.87, 48.96], [1.71, 6.54, 48.96], [0.19, 12.1, 47.83], [-3.43, 10.27, 47.82], [-2.29, 7.01, 47.49], [1.34, 8.4, 47.49], [-0.55, 9.92, 47.19], [3.08, 5.49, 47.2], [-4.15, 8.93, 45.76], [-0.52, 6.47, 45.76], [1.48, 12.13, 45.21], [-2.15, 10.24, 45.2], [-3.83, 6.77, 44.75], [-0.21, 8.63, 44.75], [1.69, 9.99, 44.13], [5.32, 5.42, 44.13], [-1.91, 8.92, 42.88], [1.72, 6.48, 42.88], [-0.22, 12.1, 42.33], [3.4, 3.29, 42.33], [-2.17, 6.78, 41.81], [1.46, 8.62, 41.8], [-0.47, 9.96, 41.25], [3.15, 5.43, 41.26], [-4.1, 8.92, 39.96], [-0.46, 6.47, 39.96], [1.47, 12.1, 39.41], [-2.17, 10.27, 39.4], [-3.85, 6.78, 38.89], [-0.22, 8.62, 38.88], [1.71, 9.97, 38.33], [5.34, 5.44, 38.33], [-1.91, 8.92, 37.03], [1.72, 6.48, 37.03], [-0.22, 12.1, 36.49], [3.4, 3.29, 36.48], [-2.17, 6.78, 35.96], [1.46, 8.62, 35.96], [-0.47, 9.96, 35.4], [3.15, 5.43, 35.41], [-4.1, 8.92, 34.11], [-0.46, 6.47, 34.11], [1.47, 12.1, 33.56], [-2.17, 10.27, 33.56], [-3.85, 6.78, 33.04], [-0.22, 8.62, 33.03], [1.71, 9.97, 32.49], [5.34, 5.44, 32.48], [-1.88, 8.75, 31.11], [1.66, 6.55, 31.23], [-0.16, 12.14, 30.73], [3.5, 3.28, 30.9], [-1.98, 6.91, 29.44], [1.46, 8.62, 29.95], [-0.47, 10.02, 29.59], [3.15, 5.39, 29.74], [-4.03, 8.49, 27.61], [-0.15, 6.83, 27.65], [1.32, 12.21, 28.09], [-2.32, 10.12, 28.05], [-3.32, 6.63, 26.22], [-0.35, 8.9, 26.22], [1.56, 10.25, 26.78], [4.52, 5.15, 26.76]], "largest_force_eV_per_A": 0.071}, "notes_on_the_results": {"warnings": ["The joined cell has rearranged, moving an atom of Zn in ZnAs by 1.3 Å, and another search could end elsewhere.", "The crystals have begun to react or mix, and the values include that. These atoms have lost at least half of their shortest bonds to their own crystal, and are bonded to the other: 1 Zn of ZnAs (from As to N).", "The comparison with measurements had no search of the whole zone, and took every spin–orbit shift from r²SCAN, so it doesn't test how the edges of ZnAs are found here."]}, "run_times": ["structure search with the learned potential PET-MAD and D3 (275 atoms): 959 s on 16 vCPUs (AMD EPYC).", "r²SCAN+rVV10 potentials and edges of a bulk crystal in our DFT code, 2 runs (14 to 16 atoms): 5 to 7 s each on 16 vCPUs (AMD EPYC).", "HSE06 band edges of a bulk crystal in our DFT code, 2 runs (14 to 16 atoms): 13 to 16 s each on 16 vCPUs (AMD EPYC).", "r²SCAN+rVV10 relaxation of a slab in our DFT code, 3 runs (128 to 275 atoms): 61 to 1,662 s each on 16 vCPUs (AMD EPYC, Intel Xeon).", "r²SCAN+rVV10 single point of a slab in our DFT code, 3 runs (128 to 275 atoms): 27 to 853 s each on 16 vCPUs (AMD EPYC, Intel Xeon).", "HSE06 band edges of Si₂CN₄, at listed points and over the zone, in our DFT code (14 atoms): 15 s on 16 vCPUs (Intel Xeon).", "HSE06 band edges of ZnAs, at listed points and over the zone, in our DFT code (16 atoms): 15 s on 16 vCPUs (AMD EPYC)."]}